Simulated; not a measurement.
{"material": "Fm-3m Na₂O(110) on Fd-3m La₂Zr₂O₇(110)", "family": "junctions of semiconductors and insulators", "design": {"substrate": "La2Zr2O7", "film": "Na2O", "fit": 1}, "method": "One abrupt interface between two stoichiometric slabs in vacuum, at 0 K, with the film strained to the substrate. Indices are on the axes of each space group's standard setting. Each crystal was relaxed beforehand in r²SCAN+rVV10 in VASP. The learned potential PET-MAD ranked its faces and endings, and with D3 chose the arrangement, and but for magnetic metals and some other magnets set the film's thinning and inner displacements and each slab's far face, which DFT holds as they are. r²SCAN+rVV10 in our DFT code (PAW, 480 eV, dipole correction) relaxed up to 6 Å on each side of the interface, and the same atoms of each slab alone, for up to three pairs of endings. The values are those of the pair with the highest work of separation less the cost of its two cuts, which is the potential's less what the bare slabs gain in DFT. Band edges are those of the unstrained bulk crystals in HSE06, plus any spin–orbit shift from r²SCAN in VASP, lined up by the atoms' potentials in each slab's middle, and followed to the interface along any field there.", "check_against_measurements": {"summary": "The valence offsets were compared with published measurements on 103 pairs, whatever face was measured, and the conduction offsets on 40, many of them derived from measured gaps. They were 0.91 and 0.93 eV off (root mean square). Half of the valence offsets were within 0.38 eV, but 19 missed by over 1 eV, and the worst by 3.9 eV. Sorted afterwards, those with a face that is said to be made neutral by a partly filled plane, or with a warning of a field, did no better than predicting no change, and those with a gap of over 6 eV were about 1.2 eV off. The work and the dipole are unchecked. About a fifth of the library was added after this comparison: most of its magnets, ordered alloys and semimetals, every crystal of over 24 atoms, and those with Pr, Nd or a noble gas.", "properties": {"valence offset": {"bar": "missed, with a mean error in a change of 0.92 eV, against a bar of 0.35 and 1.76 for predicting no change", "least_change_taken_as_resolved": "0.95 eV"}, "conduction offset": {"bar": "missed, with a mean error in a change of 0.70 eV, against a bar of 0.35 and 1.42 for predicting no change", "least_change_taken_as_resolved": "0.95 eV"}}}, "known_limit": "Our DFT code often warns that a k-mesh, which is shifted off Γ, lacks the crystal's symmetry. For 107 bulk crystals with that warning, the HSE06 gaps were within 0.1 eV of VASP's. Its effect on the slabs is untested.", "warnings": ["Nothing tests how far the two crystals would react in time, or whether this interface could be grown. Other faces, endings or oxygen contents can give very different values."], "caution": "Some of these results are doubtful; see the notes after them.", "substrate": {"formula": "La2Zr2O7", "space_group": "Fd-3m", "lattice_lengths_A": [10.784, 10.784, 10.784], "face": "(110)", "cells_in_the_ending": 1, "outer_planes_before_relaxing": "O₂, LaZr at 0.3 Å, O₂ at 0.7 Å, La₂Zr₂O₆ at 2.2 Å (the cut goes through a plane of O₄, and leaves it partly filled, with O₂)", "on_the_relaxed_bare_face": "each element's outermost atom lies at a depth of 0.0 Å for O, 0.2 Å for La and 0.3 Å for Zr", "hse06_gap_eV": 5.55, "r2scan_rvv10_gap_without_spin_orbit_coupling_eV": 4.49, "spin_orbit_coupling_included": true, "bare_ionisation_energy_eV": 6.64, "bare_electron_affinity_eV": 1.1}, "film": {"formula": "Na2O", "space_group": "Fm-3m", "lattice_lengths_A": [5.461, 5.461, 5.461], "face": "(110)", "cells_in_the_ending": 1, "outer_planes_before_relaxing": "Na₂O, Na₂O at 1.9 Å", "on_the_relaxed_bare_face": "each element's outermost atom lies at a depth of 0.0 Å for Na and 0.2 Å for O", "note": "The lattice lengths are the unstrained crystal's, and the bare levels the strained film's.", "hse06_gap_eV": 3.59, "r2scan_rvv10_gap_without_spin_orbit_coupling_eV": 2.64, "spin_orbit_coupling_included": false, "bare_ionisation_energy_eV": 4.83, "bare_electron_affinity_eV": 1.24}, "fit": "4 cells of Na₂O(110) on 1 of La₂Zr₂O₇(110), with [1-10] along [1-10], in 82.2 Å² and 230 atoms; the film is strained by −1.3% and −1.3% in the plane and +0.9% along its normal", "values": {"valence_offset_eV": 1.1, "conduction_offset_eV": -0.86, "work_of_separation_J_per_m2": 1.24, "shortest_distance_across_A": 2.09, "interface_dipole_eV": -0.72, "alignment": "straddling (type I), with the lower conduction edge in Na₂O and the higher valence edge in Na₂O"}, "standard_errors": {}, "definitions": {"valence_offset_eV": "The film's valence edge less the substrate's.", "conduction_offset_eV": "The film's conduction edge less the substrate's.", "work_of_separation_J_per_m2": "The energy to part the interface into two relaxed slabs, with the film still strained.", "shortest_distance_across_A": "The shortest distance between an atom of the substrate and one of the film.", "interface_dipole_eV": "How far joining raises the film's levels against the substrate's, from where a common vacuum level puts them."}, "search": ["the learned potential PET-MAD, with D3's dispersion, relaxed 32 placings, and has a work of separation of 1.33 J/m² for this one", "La₂Zr₂O₇ ends, before relaxing and in one cell of its face, in O₂, LaZr at 0.3 Å, O₂ at 0.7 Å, La₂Zr₂O₆ at 2.2 Å (the cut goes through a plane of O₄, and leaves it partly filled, with O₂)", "Na₂O ends, before relaxing and in one cell of its face, in Na₂O, Na₂O at 1.9 Å"], "other_endings": [], "bonding": "shortest distance across 2.09 Å (O–Zr, the film's atom first); contacts within 1.17 times their covalent radii and 0.7 Å of both atoms' shortest: O–Zr 1.2 per nm² at 2.09 Å, Na–O 7.3 per nm² at 2.23–2.47 Å, O–La 1.2 per nm² at 2.27 Å", "structure": {"cell_A": [[7.625, 0.0, 0.0], [0.0, 10.784, 0.0], [0.0, 0.0, 53.76]], "symbols": "O O La Zr O O La La Zr Zr O O O O O O O O O O La La Zr Zr O O O O La La Zr Zr O O O O O O O O O O La La Zr Zr O O O O La La Zr Zr O O O O O O O O O O La La Zr Zr O O O O La La Zr Zr O O O O O O O O O O La La Zr Zr O O O O La La Zr Zr O O O O O O O O La Zr O O Na Na O Na Na O Na Na O Na Na O Na Na O Na Na O Na Na O Na Na O Na Na O Na Na O Na Na O Na Na O Na Na O Na Na O Na Na O Na Na O Na Na O Na Na O Na Na O Na Na O Na Na O Na Na O Na Na O Na Na O Na Na O Na Na O Na Na O Na Na O Na Na O Na Na O Na Na O Na Na O Na Na O Na Na O Na Na O Na Na O Na Na O Na Na O Na Na O Na Na O", "substrate_atoms": 110, "positions_from_the_learned_potential_A": [[5.93, 8.13, 7.46], [1.7, 8.14, 7.45], [3.81, 9.62, 7.68], [7.62, 9.26, 7.78], [1.49, 0.01, 8.01], [6.13, 0.01, 8.01], [1.93, 6.74, 9.46], [5.7, 6.74, 9.45], [1.81, 1.2, 9.62], [5.82, 1.2, 9.62], [3.81, 8.34, 9.49], [0.0, 5.55, 9.61], [0.0, 2.13, 9.55], [3.81, 0.68, 9.33], [0.0, 8.57, 9.61], [3.81, 5.23, 9.54], [1.6, 10.75, 11.14], [2.25, 2.71, 11.0], [5.37, 2.71, 10.99], [6.03, 10.75, 11.15], [7.62, 4.05, 11.3], [3.81, 9.31, 11.53], [7.62, 9.36, 11.53], [3.81, 4.12, 11.31], [6.03, 8.11, 11.78], [5.38, 5.39, 11.81], [2.24, 5.39, 11.81], [1.6, 8.11, 11.79], [5.72, 1.35, 13.34], [1.91, 1.35, 13.34], [5.72, 6.74, 13.34], [1.91, 6.74, 13.34], [0.0, 2.7, 13.34], [3.81, 0.0, 13.34], [3.81, 7.63, 13.34], [0.0, 5.85, 13.34], [3.81, 3.16, 13.34], [0.0, 10.32, 13.34], [5.39, 5.39, 14.92], [6.05, 8.09, 14.92], [1.58, 8.09, 14.92], [2.23, 5.39, 14.92], [3.81, 9.44, 15.25], [0.0, 4.04, 15.25], [3.81, 4.04, 15.25], [0.0, 9.44, 15.25], [2.23, 2.7, 15.58], [1.58, 0.0, 15.58], [6.05, 0.0, 15.58], [5.39, 2.7, 15.58], [1.91, 6.74, 17.16], [5.72, 6.74, 17.16], [1.91, 1.35, 17.16], [5.72, 1.35, 17.16], [3.81, 8.09, 17.16], [0.0, 5.39, 17.16], [0.0, 2.23, 17.16], [3.81, 0.46, 17.16], [0.0, 8.55, 17.16], [3.81, 4.93, 17.16], [1.58, 0.0, 18.74], [2.23, 2.7, 18.74], [5.39, 2.7, 18.74], [6.05, 0.0, 18.74], [0.0, 4.04, 19.06], [3.81, 9.44, 19.06], [0.0, 9.44, 19.06], [3.81, 4.04, 19.06], [6.05, 8.09, 19.39], [5.39, 5.39, 19.39], [2.23, 5.39, 19.39], [1.58, 8.09, 19.39], [5.72, 1.35, 20.97], [1.91, 1.35, 20.97], [5.72, 6.74, 20.97], [1.91, 6.74, 20.97], [0.0, 2.7, 20.97], [3.81, 0.0, 20.97], [3.81, 7.63, 20.97], [0.0, 5.85, 20.97], [3.81, 3.16, 20.97], [0.0, 10.32, 20.97], [5.37, 5.39, 22.49], [6.05, 8.1, 22.52], [1.57, 8.11, 22.52], [2.25, 5.4, 22.5], [3.81, 9.28, 22.74], [7.62, 4.06, 23.0], [3.81, 4.12, 23.02], [7.62, 9.37, 22.88], [2.22, 2.72, 23.29], [1.66, 10.75, 23.21], [5.97, 10.75, 23.21], [5.41, 2.73, 23.3], [1.92, 6.77, 24.79], [5.7, 6.77, 24.8], [1.82, 1.25, 24.7], [5.81, 1.24, 24.7], [3.81, 8.25, 24.73], [0.0, 5.54, 24.69], [7.63, 2.16, 24.83], [3.81, 1.03, 25.18], [7.62, 8.63, 24.75], [3.82, 5.22, 24.76], [1.52, 0.03, 26.35], [6.1, 0.03, 26.35], [3.81, 9.69, 26.61], [7.62, 9.28, 26.79], [5.95, 8.01, 26.94], [1.68, 8.01, 26.93], [3.81, 6.03, 46.31], [3.81, 8.54, 46.31], [5.71, 7.29, 46.15], [5.71, 8.63, 44.31], [5.71, 5.94, 44.31], [3.8, 9.98, 44.4], [3.8, 5.93, 42.39], [3.81, 8.64, 42.39], [5.71, 7.29, 42.37], [5.71, 8.63, 40.45], [5.71, 5.94, 40.45], [3.8, 9.98, 40.45], [3.8, 5.93, 38.5], [3.81, 8.64, 38.5], [5.71, 7.29, 38.5], [5.71, 8.63, 36.56], [5.71, 5.94, 36.55], [3.8, 9.98, 36.55], [3.8, 5.93, 34.61], [3.81, 8.64, 34.61], [5.71, 7.29, 34.61], [5.72, 8.65, 32.74], [5.71, 5.93, 32.67], [3.81, 10.02, 32.68], [3.81, 5.93, 30.68], [3.81, 8.59, 30.92], [5.71, 7.33, 30.81], [5.67, 8.65, 29.07], [5.75, 6.01, 28.45], [3.81, 9.99, 28.84], [3.81, 0.64, 46.31], [3.81, 3.15, 46.31], [5.71, 1.89, 46.15], [5.71, 3.24, 44.31], [5.71, 0.55, 44.31], [3.8, 4.59, 44.4], [3.8, 0.54, 42.39], [3.81, 3.24, 42.39], [5.71, 1.89, 42.37], [5.71, 3.24, 40.45], [5.71, 0.55, 40.45], [3.8, 4.59, 40.45], [3.8, 0.54, 38.5], [3.81, 3.25, 38.5], [5.71, 1.89, 38.5], [5.71, 3.24, 36.56], [5.71, 0.55, 36.55], [3.8, 4.59, 36.55], [3.8, 0.54, 34.61], [3.81, 3.25, 34.61], [5.71, 1.89, 34.61], [5.72, 3.24, 32.64], [5.71, 0.57, 32.66], [3.81, 4.56, 32.66], [3.81, 0.57, 30.69], [3.81, 3.26, 30.66], [5.73, 1.85, 30.58], [5.71, 3.47, 28.67], [5.83, 0.6, 28.62], [3.81, 4.66, 28.85], [7.62, 6.03, 46.31], [7.62, 8.54, 46.31], [1.9, 7.29, 46.15], [1.9, 8.63, 44.31], [1.9, 5.94, 44.31], [7.62, 9.98, 44.4], [7.62, 5.93, 42.39], [7.62, 8.64, 42.39], [1.9, 7.29, 42.37], [1.9, 8.63, 40.45], [1.9, 5.94, 40.45], [7.62, 9.98, 40.45], [7.62, 5.93, 38.5], [7.62, 8.64, 38.5], [1.9, 7.29, 38.5], [1.9, 8.63, 36.56], [1.9, 5.94, 36.55], [7.62, 9.98, 36.55], [7.62, 5.93, 34.61], [7.62, 8.64, 34.61], [1.9, 7.29, 34.61], [1.89, 8.65, 32.75], [1.9, 5.93, 32.66], [7.62, 10.0, 32.66], [7.62, 5.92, 30.7], [7.62, 8.56, 30.88], [1.91, 7.33, 30.81], [1.96, 8.64, 29.07], [1.85, 6.0, 28.44], [7.62, 9.83, 28.78], [7.62, 0.64, 46.31], [7.62, 3.15, 46.31], [1.9, 1.89, 46.15], [1.9, 3.24, 44.31], [1.9, 0.55, 44.31], [7.62, 4.59, 44.4], [7.62, 0.54, 42.39], [7.62, 3.24, 42.39], [1.9, 1.89, 42.37], [1.9, 3.24, 40.45], [1.9, 0.55, 40.45], [7.62, 4.59, 40.45], [7.62, 0.54, 38.5], [7.62, 3.25, 38.5], [1.9, 1.89, 38.5], [1.9, 3.24, 36.56], [1.9, 0.55, 36.55], [7.62, 4.59, 36.55], [7.62, 0.54, 34.61], [7.62, 3.25, 34.61], [1.9, 1.89, 34.61], [1.9, 3.24, 32.64], [1.91, 0.57, 32.65], [7.62, 4.56, 32.66], [7.62, 0.52, 30.74], [7.62, 3.25, 30.67], [1.88, 1.85, 30.58], [1.91, 3.47, 28.68], [1.79, 0.6, 28.63], [7.62, 4.64, 28.87]], "relaxed_positions_A": [[5.93, 8.13, 7.46], [1.7, 8.14, 7.45], [3.81, 9.62, 7.68], [7.62, 9.26, 7.78], [1.49, 0.01, 8.01], [6.13, 0.01, 8.01], [1.93, 6.74, 9.46], [5.7, 6.74, 9.45], [1.81, 1.2, 9.62], [5.82, 1.2, 9.62], [3.81, 8.34, 9.49], [0.0, 5.55, 9.61], [0.0, 2.13, 9.55], [3.81, 0.68, 9.33], [0.0, 8.57, 9.61], [3.81, 5.23, 9.54], [1.6, 10.75, 11.14], [2.25, 2.71, 11.0], [5.37, 2.71, 10.99], [6.03, 10.75, 11.15], [7.62, 4.05, 11.3], [3.81, 9.31, 11.53], [7.62, 9.36, 11.53], [3.81, 4.12, 11.31], [6.03, 8.11, 11.78], [5.38, 5.39, 11.81], [2.24, 5.39, 11.81], [1.6, 8.11, 11.79], [5.72, 1.35, 13.34], [1.91, 1.35, 13.34], [5.72, 6.74, 13.34], [1.91, 6.74, 13.34], [0.0, 2.7, 13.34], [3.81, 0.0, 13.34], [3.81, 7.63, 13.34], [0.0, 5.85, 13.34], [3.81, 3.16, 13.34], [0.0, 10.32, 13.34], [5.39, 5.39, 14.92], [6.05, 8.09, 14.92], [1.58, 8.09, 14.92], [2.23, 5.39, 14.92], [3.81, 9.44, 15.25], [0.0, 4.04, 15.25], [3.81, 4.04, 15.25], [0.0, 9.44, 15.25], [2.23, 2.7, 15.58], [1.58, 0.0, 15.58], [6.05, 0.0, 15.58], [5.39, 2.7, 15.58], [1.91, 6.74, 17.16], [5.72, 6.74, 17.16], [1.91, 1.35, 17.16], [5.72, 1.35, 17.16], [3.81, 8.09, 17.16], [0.0, 5.39, 17.16], [0.0, 2.23, 17.16], [3.81, 0.46, 17.16], [0.0, 8.55, 17.16], [3.81, 4.93, 17.16], [1.58, 0.0, 18.74], [2.23, 2.7, 18.74], [5.39, 2.7, 18.74], [6.05, 0.0, 18.74], [0.0, 4.04, 19.06], [3.81, 9.44, 19.06], [0.0, 9.44, 19.06], [3.81, 4.04, 19.06], [6.05, 8.09, 19.39], [5.39, 5.39, 19.39], [2.23, 5.39, 19.39], [1.58, 8.09, 19.39], [5.72, 1.35, 20.97], [1.91, 1.35, 20.97], [5.72, 6.74, 20.97], [1.91, 6.74, 20.97], [0.0, 2.7, 20.97], [3.81, 0.0, 20.97], [3.81, 7.63, 20.97], [0.0, 5.85, 20.97], [3.81, 3.16, 20.97], [0.0, 10.32, 20.97], [5.38, 5.4, 22.51], [6.05, 8.1, 22.53], [1.57, 8.1, 22.53], [2.25, 5.4, 22.51], [3.81, 9.28, 22.74], [7.62, 4.07, 22.99], [3.81, 4.11, 23.02], [7.62, 9.37, 22.87], [2.21, 2.72, 23.28], [1.65, 10.74, 23.22], [5.97, 10.75, 23.22], [5.42, 2.72, 23.29], [1.92, 6.76, 24.79], [5.71, 6.76, 24.79], [1.82, 1.26, 24.71], [5.81, 1.26, 24.71], [3.81, 8.26, 24.74], [-0.0, 5.53, 24.72], [7.62, 2.16, 24.87], [3.81, 1.04, 25.19], [7.62, 8.62, 24.76], [3.81, 5.19, 24.77], [1.53, 0.03, 26.36], [6.09, 0.03, 26.36], [3.81, 9.69, 26.6], [7.62, 9.27, 26.77], [5.95, 7.99, 26.94], [1.67, 7.99, 26.94], [3.81, 6.03, 46.36], [3.81, 8.55, 46.36], [5.72, 7.29, 46.21], [5.71, 8.64, 44.37], [5.71, 5.95, 44.37], [3.81, 9.99, 44.45], [3.81, 5.94, 42.44], [3.81, 8.64, 42.44], [5.72, 7.29, 42.43], [5.71, 8.64, 40.51], [5.71, 5.95, 40.5], [3.81, 9.99, 40.5], [3.81, 5.94, 38.56], [3.81, 8.64, 38.56], [5.71, 7.29, 38.56], [5.71, 8.64, 36.61], [5.71, 5.95, 36.61], [3.81, 9.99, 36.61], [3.81, 5.94, 34.66], [3.81, 8.64, 34.66], [5.71, 7.29, 34.66], [5.72, 8.65, 32.78], [5.71, 5.93, 32.68], [3.81, 10.03, 32.72], [3.81, 5.96, 30.67], [3.81, 8.63, 30.94], [5.71, 7.34, 30.86], [5.66, 8.61, 29.06], [5.77, 5.99, 28.37], [3.81, 9.98, 28.86], [3.81, 0.64, 46.36], [3.81, 3.16, 46.36], [5.72, 1.9, 46.21], [5.71, 3.24, 44.37], [5.71, 0.55, 44.37], [3.81, 4.6, 44.45], [3.81, 0.55, 42.44], [3.81, 3.25, 42.44], [5.72, 1.9, 42.43], [5.71, 3.24, 40.51], [5.71, 0.56, 40.5], [3.81, 4.6, 40.5], [3.81, 0.55, 38.56], [3.81, 3.25, 38.56], [5.71, 1.9, 38.56], [5.71, 3.24, 36.61], [5.71, 0.56, 36.61], [3.81, 4.6, 36.61], [3.81, 0.55, 34.66], [3.81, 3.25, 34.66], [5.71, 1.9, 34.66], [5.72, 3.24, 32.65], [5.71, 0.58, 32.68], [3.81, 4.56, 32.69], [3.81, 0.58, 30.69], [3.81, 3.27, 30.66], [5.73, 1.85, 30.59], [5.71, 3.46, 28.65], [5.84, 0.57, 28.63], [3.81, 4.67, 28.84], [7.62, 6.03, 46.36], [7.62, 8.55, 46.36], [1.9, 7.29, 46.21], [1.9, 8.64, 44.37], [1.9, 5.95, 44.37], [7.62, 9.99, 44.45], [7.62, 5.94, 42.44], [7.62, 8.64, 42.44], [1.9, 7.29, 42.43], [1.9, 8.64, 40.51], [1.9, 5.95, 40.5], [7.62, 9.99, 40.5], [7.62, 5.94, 38.56], [7.62, 8.64, 38.56], [1.9, 7.29, 38.56], [1.9, 8.64, 36.61], [1.9, 5.95, 36.61], [7.62, 9.99, 36.61], [7.62, 5.94, 34.66], [7.62, 8.64, 34.66], [1.9, 7.29, 34.66], [1.89, 8.65, 32.78], [1.91, 5.93, 32.68], [7.62, 10.02, 32.71], [7.62, 5.94, 30.7], [7.62, 8.59, 30.88], [1.91, 7.34, 30.86], [1.96, 8.61, 29.06], [1.84, 5.99, 28.37], [7.62, 9.81, 28.79], [7.62, 0.64, 46.36], [7.62, 3.16, 46.36], [1.9, 1.9, 46.21], [1.9, 3.24, 44.37], [1.9, 0.55, 44.37], [7.62, 4.6, 44.45], [7.62, 0.55, 42.44], [7.62, 3.25, 42.44], [1.9, 1.9, 42.43], [1.9, 3.24, 40.51], [1.9, 0.56, 40.5], [7.62, 4.6, 40.5], [7.62, 0.55, 38.56], [7.62, 3.25, 38.56], [1.9, 1.9, 38.56], [1.9, 3.24, 36.61], [1.9, 0.56, 36.61], [7.62, 4.6, 36.61], [7.62, 0.55, 34.66], [7.62, 3.25, 34.66], [1.9, 1.9, 34.66], [1.9, 3.24, 32.65], [1.91, 0.58, 32.68], [7.62, 4.57, 32.7], [7.62, 0.53, 30.75], [7.62, 3.26, 30.67], [1.88, 1.85, 30.59], [1.9, 3.46, 28.65], [1.78, 0.57, 28.63], [7.62, 4.64, 28.87]], "largest_force_eV_per_A": 0.007}, "notes_on_the_results": {"warnings": ["La₂Zr₂O₇'s bare levels, and so the dipole, are those of its partly filled plane, and may be far from a real surface's. So may the line-up, where the crystals hardly bond."]}, "run_times": ["structure search with the learned potential PET-MAD and D3 (230 atoms): 418 s on 16 vCPUs (AMD EPYC).", "r²SCAN+rVV10 potentials and edges of a bulk crystal in our DFT code, 2 runs (3 to 22 atoms): 9 s each on 16 vCPUs (AMD EPYC).", "HSE06 band edges of a bulk crystal in our DFT code (22 atoms): 13 s on 60 vCPUs (AMD EPYC).", "HSE06 band edges of a bulk crystal in our DFT code (3 atoms): 6 s on 16 vCPUs (Intel Xeon).", "r²SCAN+rVV10 relaxation of a slab in our DFT code, 3 runs (110 to 230 atoms): 59 to 1,020 s each on 16 vCPUs (Intel Xeon).", "r²SCAN+rVV10 single point of a slab in our DFT code, 3 runs (110 to 230 atoms): 72 to 522 s each on 16 vCPUs (AMD EPYC, Intel Xeon)."]}